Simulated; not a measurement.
{"material": "Pm-3m NiAl(110) on P4/nmm LaOF(101)", "family": "metals on semiconductors and insulators", "design": {"substrate": "LaOF", "film": "NiAl", "fit": 1}, "method": "One abrupt interface between two stoichiometric slabs in vacuum, at 0 K, with the film strained to the substrate. Indices are on the axes of each space group's standard setting. Each crystal was relaxed beforehand in r²SCAN+rVV10 in VASP. The learned potential PET-MAD ranked its faces and endings, and with D3 chose the arrangement, and but for magnetic metals and some other magnets set the film's thinning and inner displacements and each slab's far face, which DFT holds as they are. r²SCAN+rVV10 in our DFT code (PAW, 480 eV, dipole correction) relaxed up to 6 Å on each side of the interface, and the same atoms of each slab alone, for up to three pairs of endings. The values are those of the pair with the highest work of separation less the cost of its two cuts, which is the potential's less what the bare slabs gain in DFT. Band edges are those of the unstrained bulk crystals in HSE06, plus any spin–orbit shift from r²SCAN in VASP, lined up by the atoms' potentials in each slab's middle, and followed to the interface along any field there.", "check_against_measurements": {"summary": "The barriers were compared with published measurements on 249 pairs, whatever face was measured and with a pair's two barriers related by its measured gap, and were 0.45 eV off for electrons and 0.53 for holes (root mean square), with the largest misses on wide gaps. Their differences between two substrates under one metal beat predicting none, though for electrons only narrowly without the gaps of over 5 eV, but those between two metals on one substrate didn't: they were 0.44 eV off against 0.38, though 70% of those measured at 0.2 eV or more had the right sign. The works were compared with those of 62 pairs, mostly from liquid drops on ceramics or glass and then raised by 28% (the median by which the solid metals' calculated surface energies exceed their liquids' measured surface tensions), and were 0.76 J/m² too high on average, most of all on nitrides, SiC and diamond, and their differences were worse than predicting none (1.04 against 0.54 J/m²). The dipole is unchecked. Where two metals' barriers were calculated to differ by 0.65 eV or more, the measured difference was typically a third of that, so a ranking of metals is the calculation's, and may not hold in real contacts. The 25 electron barriers that were calculated at 0.6 eV or less, with 1.5 eV or more for holes, were 0.5 eV too low on average. About a fifth of the library was added after this comparison: most of its magnets, ordered alloys and semimetals, every crystal of over 24 atoms, and those with Pr, Nd or a noble gas. Eleven electron barriers with those metals, seven of them Cr's, were then 0.77 eV off, or 0.43 without Cr on BN, which was 2.2 eV too low. Three more were stopped unfinished.", "properties": {"electron barrier": {"bar": "missed, with an error in a change of substrate of 0.63 eV, against a bar of 0.40 and 1.31 for predicting no change", "least_change_taken_as_resolved": "0.65 eV"}, "hole barrier": {"bar": "missed, with an error in a change of substrate of 0.80 eV, against a bar of 0.40 and 1.71 for predicting no change", "least_change_taken_as_resolved": "0.8 eV"}}, "failed": {"a barrier's change between two metals on one substrate": "an error of 0.44 eV, against a bar of 0.40 and 0.38 for predicting no change", "work of separation": "an error in a change of 1.04 J/m², against a bar of 0.45 and 0.54 for predicting no change"}}, "known_limit": "Against measurements of liquid metals on crystals with a gap, this method's works of separation did worse than predicting no change. They are those of ideal, clean faces, and can be many times the measured ones, above all on diamond, SiC and nitrides.", "warnings": ["Nothing tests how far the two crystals would react in time, or whether this interface could be grown. Other faces, endings or oxygen contents can give very different values."], "substrate": {"formula": "LaOF", "space_group": "P4/nmm", "lattice_lengths_A": [4.059, 4.059, 5.797], "face": "(101)", "cells_in_the_ending": 1, "outer_planes_before_relaxing": "OF, La₂ at 0.8 Å, OF at 1.7 Å", "on_the_relaxed_bare_face": "each element's outermost atom lies at a depth of 0.0 Å for O, 0.0 Å for F and 0.7 Å for La", "hse06_gap_eV": 6.39, "r2scan_rvv10_gap_without_spin_orbit_coupling_eV": 5.02, "spin_orbit_coupling_included": true, "bare_ionisation_energy_eV": 6.68, "bare_electron_affinity_eV": 0.29}, "film": {"formula": "NiAl", "space_group": "Pm-3m", "lattice_lengths_A": [2.857, 2.857, 2.857], "face": "(110)", "cells_in_the_ending": 1, "outer_planes_before_relaxing": "NiAl, NiAl at 2.0 Å", "on_the_relaxed_bare_face": "each element's outermost atom lies at a depth of 0.0 Å for Al and 0.2 Å for Ni", "note": "The lattice lengths are the unstrained crystal's, and the bare levels the strained film's.", "bare_work_function_eV": 4.91}, "fit": "5 cells of NiAl(110) on 2 of LaOF(101), with [1-10] along [010], in 57.4 Å² and 132 atoms; the film is strained by +0.4% and −0.9% in the plane and +0.5% along its normal", "values": {"electron_barrier_eV": 2.99, "hole_barrier_eV": 3.4, "work_of_separation_J_per_m2": 1.08, "shortest_distance_across_A": 1.83, "interface_dipole_eV": 1.63}, "standard_errors": {}, "definitions": {"electron_barrier_eV": "The substrate's conduction edge less the Fermi level.", "hole_barrier_eV": "The Fermi level less the substrate's valence edge.", "work_of_separation_J_per_m2": "The energy to part the interface into two relaxed slabs, with the film still strained.", "shortest_distance_across_A": "The shortest distance between an atom of the substrate and one of the film.", "interface_dipole_eV": "How far joining raises the film's levels against the substrate's, from where a common vacuum level puts them."}, "search": ["the learned potential PET-MAD, with D3's dispersion, relaxed 32 placings, and has a work of separation of 1.05 J/m² for this one", "LaOF ends, before relaxing and in one cell of its face, in OF, La₂ at 0.8 Å, OF at 1.7 Å", "NiAl ends, before relaxing and in one cell of its face, in NiAl, NiAl at 2.0 Å"], "other_endings": [], "bonding": "shortest distance across 1.83 Å (Al–O, the film's atom first); contacts within 1.17 times their covalent radii and 0.7 Å of both atoms' shortest: Al–O 3.5 per nm² at 1.83–1.84 Å, Ni–La 5.2 per nm² at 3.23–3.78 Å, Al–La 3.5 per nm² at 3.41–3.63 Å", "structure": {"cell_A": [[4.059, 0.0, 0.0], [0.0, 14.153, 0.0], [0.0, 0.0, 44.8]], "symbols": "O F La La O F O F La La O F O F La La O F O F La La O F O F La La O F O F La La O F O F La La O F O F La La O F O F La La O F O F La La O F O F La La O F O F La La O F Ni Al Ni Al Ni Al Ni Al Ni Al Ni Al Ni Al Ni Al Ni Al Ni Al Ni Al Ni Al Ni Al Ni Al Ni Al Ni Al Ni Al Ni Al Ni Al Ni Al Ni Al Ni Al Ni Al Ni Al Ni Al Ni Al Ni Al Ni Al Ni Al Ni Al", "substrate_atoms": 72, "positions_from_the_learned_potential_A": [[2.03, 1.32, 7.02], [0.0, 4.91, 7.04], [0.0, 0.35, 7.7], [2.03, 3.52, 7.91], [0.0, 2.5, 8.66], [2.03, 6.05, 8.69], [2.03, 3.67, 10.28], [0.0, 0.15, 10.26], [4.06, 2.65, 11.01], [2.03, 5.86, 11.23], [0.0, 4.84, 11.96], [2.03, 1.3, 11.96], [2.03, 6.01, 13.62], [0.0, 2.47, 13.62], [0.0, 4.98, 14.34], [2.03, 1.12, 14.57], [0.0, 0.09, 15.29], [2.03, 3.63, 15.29], [2.03, 1.26, 16.95], [0.0, 4.8, 16.95], [0.0, 0.23, 17.67], [2.03, 3.45, 17.89], [0.0, 2.42, 18.61], [2.03, 5.96, 18.61], [2.03, 3.58, 20.27], [0.0, 0.05, 20.27], [4.06, 2.55, 20.96], [2.03, 5.8, 21.2], [4.06, 4.76, 21.92], [2.03, 1.19, 21.9], [2.03, 6.04, 23.57], [4.06, 2.24, 23.47], [4.06, 4.83, 24.24], [2.02, 1.1, 24.5], [4.05, 0.18, 25.38], [2.03, 3.51, 24.57], [2.03, 8.4, 7.02], [0.0, 11.99, 7.04], [0.0, 7.43, 7.7], [2.03, 10.6, 7.91], [0.0, 9.58, 8.66], [2.03, 13.13, 8.69], [2.03, 10.74, 10.28], [0.0, 7.22, 10.26], [4.06, 9.73, 11.01], [2.03, 12.94, 11.23], [0.0, 11.92, 11.96], [2.03, 8.38, 11.96], [2.03, 13.08, 13.62], [0.0, 9.54, 13.62], [0.0, 12.06, 14.34], [2.03, 8.2, 14.57], [0.0, 7.17, 15.29], [2.03, 10.71, 15.29], [2.03, 8.33, 16.95], [0.0, 11.87, 16.95], [0.0, 7.31, 17.67], [2.03, 10.53, 17.89], [0.0, 9.5, 18.61], [2.03, 13.04, 18.61], [2.03, 10.66, 20.27], [0.0, 7.12, 20.27], [4.06, 9.61, 21.01], [2.03, 12.84, 21.23], [4.06, 11.81, 22.02], [2.03, 8.31, 21.93], [2.03, 13.09, 23.63], [4.06, 9.2, 23.63], [4.06, 11.97, 24.34], [2.02, 8.07, 24.65], [4.05, 6.88, 25.44], [2.03, 10.56, 24.71], [4.05, 10.62, 37.64], [2.02, 12.04, 37.78], [2.02, 10.62, 35.66], [4.05, 12.04, 35.71], [4.05, 10.62, 33.68], [2.02, 12.04, 33.67], [2.02, 10.62, 31.68], [4.05, 12.06, 31.67], [4.05, 10.61, 29.74], [2.02, 12.02, 29.68], [2.02, 10.62, 27.69], [4.05, 12.01, 27.73], [4.05, 13.45, 37.64], [2.02, 0.72, 37.78], [2.02, 13.45, 35.66], [4.05, 0.71, 35.71], [4.05, 13.45, 33.68], [2.02, 0.71, 33.67], [2.02, 13.47, 31.65], [4.05, 0.73, 31.66], [4.05, 13.49, 29.65], [2.02, 0.72, 29.63], [2.02, 13.42, 27.76], [4.05, 0.62, 27.16], [4.05, 2.13, 37.64], [2.02, 3.55, 37.78], [2.02, 2.13, 35.66], [4.05, 3.55, 35.71], [4.05, 2.13, 33.68], [2.02, 3.55, 33.67], [2.02, 2.15, 31.64], [4.05, 3.55, 31.63], [4.05, 2.11, 29.62], [2.02, 3.54, 29.59], [2.02, 2.04, 27.68], [4.05, 3.51, 27.57], [4.05, 4.96, 37.64], [2.02, 6.38, 37.78], [2.02, 4.96, 35.66], [4.05, 6.38, 35.71], [4.05, 4.96, 33.68], [2.02, 6.38, 33.67], [2.02, 4.95, 31.63], [4.05, 6.36, 31.65], [4.05, 4.98, 29.58], [2.02, 6.36, 29.61], [2.02, 4.98, 27.66], [4.05, 6.48, 27.21], [4.05, 7.79, 37.64], [2.02, 9.21, 37.78], [2.02, 7.79, 35.66], [4.05, 9.21, 35.71], [4.05, 7.79, 33.68], [2.02, 9.21, 33.67], [2.02, 7.77, 31.64], [4.05, 9.18, 31.68], [4.05, 7.76, 29.63], [2.02, 9.23, 29.68], [2.02, 7.87, 27.78], [4.05, 9.25, 27.65]], "relaxed_positions_A": [[2.03, 1.32, 7.02], [0.0, 4.91, 7.04], [0.0, 0.35, 7.7], [2.03, 3.52, 7.91], [0.0, 2.5, 8.66], [2.03, 6.05, 8.69], [2.03, 3.67, 10.28], [0.0, 0.15, 10.26], [4.06, 2.65, 11.01], [2.03, 5.86, 11.23], [0.0, 4.84, 11.96], [2.03, 1.3, 11.96], [2.03, 6.01, 13.62], [0.0, 2.47, 13.62], [0.0, 4.98, 14.34], [2.03, 1.12, 14.57], [0.0, 0.09, 15.29], [2.03, 3.63, 15.29], [2.03, 1.26, 16.95], [0.0, 4.8, 16.95], [0.0, 0.23, 17.67], [2.03, 3.45, 17.89], [0.0, 2.42, 18.61], [2.03, 5.96, 18.61], [2.03, 3.58, 20.27], [0.0, 0.05, 20.27], [4.06, 2.55, 20.97], [2.03, 5.8, 21.19], [4.06, 4.76, 21.92], [2.03, 1.19, 21.89], [2.03, 6.04, 23.55], [4.06, 2.22, 23.47], [4.06, 4.83, 24.22], [2.03, 1.1, 24.5], [4.05, 0.19, 25.42], [2.03, 3.51, 24.52], [2.03, 8.4, 7.02], [0.0, 11.99, 7.04], [0.0, 7.43, 7.7], [2.03, 10.6, 7.91], [0.0, 9.58, 8.66], [2.03, 13.13, 8.69], [2.03, 10.74, 10.28], [0.0, 7.22, 10.26], [4.06, 9.73, 11.01], [2.03, 12.94, 11.23], [0.0, 11.92, 11.96], [2.03, 8.38, 11.96], [2.03, 13.08, 13.62], [0.0, 9.54, 13.62], [0.0, 12.06, 14.34], [2.03, 8.2, 14.57], [0.0, 7.17, 15.29], [2.03, 10.71, 15.29], [2.03, 8.33, 16.95], [0.0, 11.87, 16.95], [0.0, 7.31, 17.67], [2.03, 10.53, 17.89], [0.0, 9.5, 18.61], [2.03, 13.04, 18.61], [2.03, 10.66, 20.27], [0.0, 7.12, 20.27], [4.06, 9.61, 21.01], [2.03, 12.85, 21.23], [4.06, 11.81, 22.02], [2.03, 8.3, 21.89], [2.03, 13.11, 23.62], [4.06, 9.14, 23.59], [4.06, 11.97, 24.34], [2.03, 8.07, 24.61], [4.05, 6.9, 25.44], [2.03, 10.54, 24.55], [4.05, 10.62, 37.7], [2.02, 12.04, 37.84], [2.02, 10.62, 35.71], [4.05, 12.04, 35.77], [4.05, 10.62, 33.74], [2.02, 12.04, 33.73], [2.02, 10.62, 31.72], [4.05, 12.06, 31.72], [4.05, 10.61, 29.76], [2.02, 12.03, 29.73], [2.02, 10.63, 27.75], [4.05, 12.01, 27.75], [4.05, 13.45, 37.7], [2.02, 0.72, 37.84], [2.02, 13.45, 35.71], [4.05, 0.71, 35.77], [4.05, 13.45, 33.74], [2.02, 0.71, 33.73], [2.02, 13.48, 31.7], [4.05, 0.73, 31.71], [4.05, 13.5, 29.67], [2.02, 0.72, 29.67], [2.02, 13.41, 27.81], [4.05, 0.62, 27.2], [4.05, 2.13, 37.7], [2.02, 3.55, 37.84], [2.02, 2.13, 35.71], [4.05, 3.55, 35.77], [4.05, 2.13, 33.74], [2.02, 3.55, 33.73], [2.02, 2.15, 31.68], [4.05, 3.55, 31.68], [4.05, 2.11, 29.65], [2.02, 3.54, 29.65], [2.02, 2.06, 27.73], [4.05, 3.52, 27.6], [4.05, 4.96, 37.7], [2.02, 6.38, 37.84], [2.02, 4.96, 35.71], [4.05, 6.38, 35.77], [4.05, 4.96, 33.74], [2.02, 6.38, 33.73], [2.02, 4.95, 31.67], [4.05, 6.36, 31.7], [4.05, 4.97, 29.63], [2.02, 6.36, 29.65], [2.02, 4.98, 27.72], [4.05, 6.48, 27.22], [4.05, 7.79, 37.7], [2.02, 9.21, 37.84], [2.02, 7.79, 35.71], [4.05, 9.21, 35.77], [4.05, 7.79, 33.74], [2.02, 9.21, 33.73], [2.02, 7.76, 31.68], [4.05, 9.18, 31.72], [4.05, 7.76, 29.66], [2.02, 9.22, 29.73], [2.02, 7.86, 27.83], [4.05, 9.25, 27.68]], "largest_force_eV_per_A": 0.051}, "run_times": ["structure search with the learned potential PET-MAD and D3 (132 atoms): 153 s on 16 vCPUs (Intel Xeon).", "r²SCAN+rVV10 potentials and edges of a bulk crystal in our DFT code (6 atoms): 4 s on 16 vCPUs (AMD EPYC).", "HSE06 band edges of a bulk crystal in our DFT code (6 atoms): 8 s on 16 vCPUs (AMD EPYC).", "r²SCAN+rVV10 relaxation of a slab in our DFT code, 3 runs (60 to 132 atoms): 52 to 349 s each on 16 vCPUs (AMD EPYC, Intel Xeon).", "r²SCAN+rVV10 single point of a slab in our DFT code, 3 runs (60 to 132 atoms): 32 to 232 s each on 16 vCPUs (Intel Xeon)."]}